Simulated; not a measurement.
{"formula": "Hf5TaSi4", "space_group": "P4/m", "property": "plasma frequency and Fermi velocity", "method": {"name": "r²SCAN", "program": "The DFT code and BoltzTraP2 26.3.1", "known_error": "In our tests on 28 metals, its plasma frequencies missed the measured ones by 13% in the median and were mostly too high, most of all in the magnets Fe and FeSn, at 1.7 and 2.6 times the measured."}, "notes": ["BoltzTraP2 interpolated the bands from 434 irreducible k-points. The sums over the Fermi surface are at 300 K, without spin–orbit coupling. The plasma frequency is Drude's, unscreened. All electrons are taken to have one mean free path λ, which isn't calculated. Correlations that make electrons heavier are left out."], "values": {"plasma_frequency_eV": 3.7, "rms_fermi_velocity_1e5_m_per_s": 4.22, "resistivity_times_mean_free_path_1e-16_ohm_m2": 15.7, "lowest_plasma_frequency_eV": 3.67, "highest_plasma_frequency_eV": 3.77, "resistivity_times_mean_free_path_along_best_axis_1e-16_ohm_m2": 15.2, "resistivity_times_mean_free_path_along_worst_axis_1e-16_ohm_m2": 16.0}, "structure": {"cell": {"a": 6.898, "c": 3.679}, "sites": [["Hf", "1a", 0, 0, 0], ["Hf", "4k", 0.1784, 0.3299, 0.5], ["Ta", "1c", 0.5, 0.5, 0], ["Si", "4j", 0.1255, 0.6236, 0]], "relaxed_in": "r²SCAN", "starting_structure": "a guess, made by putting other elements into another crystal's structure, and relaxing or resizing it with learned potentials"}, "ground_state": {"method": "r²SCAN", "program": "dft", "energy_above_hull_meV_per_atom": 5, "magnetic_order": "none"}, "notes_on_the_results": {"notes": ["The plasma frequency is 3.67 eV in the ab plane and 3.77 along c, with a root mean square of 3.70. On their own k-mesh, these sums have 0.52 states per eV and atom at the Fermi level.", "The resistivity times λ is 16.0 × 10⁻¹⁶ Ω m² in the ab plane and 15.2 along c, with a harmonic mean of 15.7."]}, "run_times": {"this_property": ["r²SCAN single point with band energies (10 atoms, 252 k-points, bands at 63 k-points): 17 s on 4 vCPUs (AMD EPYC).", "r²SCAN single point with band energies, 4 runs (10 atoms, 252 k-points): from 12 s (bands at 169 k-points) to 24 s (bands at 320 k-points) on 16 vCPUs (AMD EPYC), summing to 71 s.", "BoltzTraP2, band interpolation and Boltzmann transport, 3 runs (10 atoms, 5 bands): from 3 s (63 irreducible k-points) to 5 s (169 irreducible k-points) on 4 vCPUs (AMD EPYC), summing to 12 s.", "Together these used 21 vCPU-minutes."]}}